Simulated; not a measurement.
{"material": "amorphous As₂₈Si₁₆Se₅₆", "family": "chalcogenide glasses", "design": {"Ge": 0, "As": 28, "Sb": 0, "Si": 16, "Ga": 0, "chalcogens": {"Se": 100}}, "nominal_atomic_percent": {"As": 28, "Si": 16, "Se": 56.0}, "method": "One small cell of this glass, which a learned potential quenched from the melt. r²SCAN-D3 in the DFT code relaxed the atoms without spin, in a cell whose volume the potential had set, and HSE06 was run on the result. A gap lies between a cell's highest filled and lowest empty levels at Γ. The gap without tail states leaves about four orbitals per hundred atoms out of each band. The formation energy is from the elements' crystals, with no correction. The quench is many orders of magnitude faster than any real melt's, and the glass has no hydrogen or pores, so a deposited film may be denser or lighter. This composition may crystallise or unmix when it is really melted. In tests r²SCAN-D3 lowered the potential's resting cells by 20 to 75 meV/atom, so the potential's structures are approximate.", "check_against_measurements": "None of these values has been checked against measurements.", "atoms_in_the_cell": {"As": 22, "Se": 44, "Si": 13}, "shows_crystalline_order": false, "formation_energy_ev_per_atom": -0.188, "r2scan_gap_ev": 0.951, "r2scan_gap_without_tail_states_ev": 2.066, "hse06_gap_ev": 1.342, "hse06_gap_without_tail_states_ev": 2.603, "relaxation": {"converged": true, "steps": 13, "energy_change_ev": -1.309, "largest_force_left_ev_per_angstrom": 0.046}, "structure_from_the_learned_potential": {"cubic_cell_side_angstrom": 13.591, "positions_angstrom": {"As": [[6.496, 5.536, 5.522], [4.93, 6.14, 2.308], [0.711, 8.792, 10.907], [3.928, 7.886, 0.829], [9.465, 0.741, 1.338], [0.751, 8.923, 2.479], [3.747, 1.616, 6.21], [0.71, 7.696, 7.432], [10.123, 5.258, 9.926], [9.318, 9.305, 4.104], [11.829, 8.785, 3.686], [13.544, 1.552, 7.834], [4.356, 3.932, 8.853], [11.313, 3.379, 2.722], [3.915, 12.484, 4.299], [3.747, 2.992, 4.109], [8.869, 7.844, 2.147], [2.44, 6.161, 13.312], [10.53, 12.654, 7.54], [12.318, 12.993, 12.548], [4.125, 3.001, 11.125], [9.046, 2.404, 3.168]], "Se": [[10.774, 12.64, 2.48], [3.97, 11.721, 8.819], [2.786, 1.175, 10.281], [7.053, 9.835, 9.836], [2.093, 0.118, 5.296], [0.655, 0.279, 0.145], [9.01, 9.681, 0.56], [2.2, 8.22, 4.236], [11.178, 7.149, 2.041], [2.984, 8.288, 10.298], [6.395, 2.162, 10.95], [10.395, 1.354, 10.351], [5.566, 5.768, 9.874], [12.645, 10.745, 13.392], [11.123, 2.324, 0.557], [9.367, 1.205, 5.225], [13.3, 3.288, 11.286], [5.814, 7.415, 4.149], [4.517, 8.759, 7.049], [8.557, 4.096, 8.473], [4.015, 0.012, 2.099], [13.084, 7.294, 9.417], [5.617, 10.215, 2.398], [12.822, 1.865, 3.873], [0.438, 7.419, 12.882], [2.037, 4.611, 8.789], [2.768, 4.865, 5.262], [12.085, 3.429, 7.644], [11.895, 7.434, 5.723], [8.737, 4.915, 11.89], [1.393, 5.332, 1.772], [0.991, 11.272, 2.932], [12.224, 12.414, 5.826], [8.59, 7.602, 7.602], [10.677, 10.459, 8.556], [5.549, 0.194, 5.518], [8.823, 5.446, 4.78], [13.261, 12.446, 10.381], [7.357, 11.139, 6.625], [5.846, 8.055, 12.911], [2.842, 10.893, 13.249], [0.909, 10.06, 7.509], [6.275, 11.902, 13.032], [6.073, 3.663, 4.069]], "Si": [[8.541, 9.835, 8.1], [7.237, 4.222, 10.323], [0.936, 11.691, 0.679], [11.25, 0.278, 4.34], [11.967, 0.225, 9.113], [9.583, 7.459, 5.56], [1.145, 2.641, 9.612], [11.499, 3.29, 9.855], [5.706, 10.43, 8.074], [2.953, 9.673, 8.451], [6.754, 9.878, 0.416], [4.578, 11.72, 0.965], [2.785, 6.158, 3.386]]}}, "structure_relaxed_by_dft": {"cubic_cell_side_angstrom": 13.591, "positions_angstrom": {"As": [[6.679, 5.699, 5.49], [4.742, 5.75, 2.196], [0.65, 8.763, 10.661], [3.85, 7.663, 0.846], [9.502, 0.865, 1.265], [0.775, 8.81, 2.557], [3.8, 1.465, 6.263], [0.352, 7.631, 7.247], [10.034, 5.278, 9.983], [8.973, 9.352, 4.158], [12.093, 9.01, 3.681], [0.069, 1.695, 7.939], [4.39, 3.927, 8.99], [11.512, 3.418, 2.719], [3.831, 12.478, 4.091], [3.904, 2.954, 4.293], [8.969, 7.863, 2.246], [2.407, 6.034, 13.143], [10.628, 12.861, 7.58], [12.315, 12.897, 12.588], [4.136, 3.044, 11.236], [9.183, 2.563, 3.099]], "Se": [[10.663, 12.696, 2.407], [3.957, 11.627, 8.755], [2.671, 1.207, 10.594], [7.105, 9.844, 9.929], [2.101, 0.032, 5.301], [0.492, 0.214, 0.361], [8.822, 9.72, 0.621], [2.23, 7.993, 4.265], [11.398, 7.543, 1.974], [2.81, 8.065, 9.866], [6.361, 2.086, 11.075], [10.512, 1.374, 10.359], [5.542, 5.683, 10.254], [12.716, 10.638, 13.378], [11.153, 2.465, 0.519], [9.387, 1.299, 5.077], [13.288, 3.556, 11.337], [5.863, 7.173, 3.773], [4.752, 8.696, 7.023], [8.452, 4.033, 8.606], [3.809, 0.039, 1.891], [12.682, 7.439, 9.252], [5.352, 10.272, 2.325], [12.862, 1.834, 3.906], [0.525, 7.522, 12.703], [2.111, 4.675, 8.992], [2.533, 4.708, 5.178], [12.115, 3.504, 7.7], [12.099, 7.298, 5.516], [8.763, 4.852, 12.014], [1.224, 5.305, 1.582], [1.028, 11.198, 2.971], [12.118, 12.305, 5.746], [8.814, 7.762, 7.705], [10.695, 10.769, 8.74], [5.543, 0.17, 5.24], [9.103, 5.501, 4.947], [13.446, 12.533, 10.435], [7.416, 11.323, 6.796], [5.785, 7.939, 13.021], [2.755, 10.86, 13.119], [0.994, 10.008, 7.217], [6.174, 11.842, 12.905], [6.272, 3.467, 4.699]], "Si": [[8.619, 9.985, 8.211], [7.223, 4.138, 10.52], [0.962, 11.62, 0.72], [11.263, 0.25, 4.275], [12.145, 0.289, 9.151], [9.556, 7.663, 5.557], [1.17, 2.718, 9.786], [11.504, 3.396, 9.913], [5.799, 10.415, 8.139], [3.02, 9.605, 8.195], [6.59, 9.856, 0.425], [4.448, 11.746, 0.799], [2.657, 5.962, 3.277]]}}, "run_times": ["a learned potential's quench at 0.5 K/ps in LAMMPS, 4 melts to a run, 4 runs (400 atoms): 5,694 to 7,908 s each on 4 vCPUs (AMD EPYC).", "a learned potential's quench of 6 small cells in LAMMPS (80 atoms): 277 s on 4 vCPUs (AMD EPYC).", "r²SCAN-D3 relaxation, 6 runs (78 to 80 atoms): 200 to 448 s each on 16 vCPUs (AMD EPYC).", "r²SCAN-D3 single point, 6 runs (78 to 80 atoms): 15 to 22 s each on 16 vCPUs (AMD EPYC, Intel Xeon).", "HSE06 single point, 6 runs (78 to 80 atoms): 26 to 45 s each on 16 vCPUs (AMD EPYC)."]}